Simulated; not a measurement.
{"series": "The midpoint of the slip by 1/6[1 1 -2] on (1 1 1) in fcc Au(1−x)Pt(x)", "what_changes": "the composition", "about": "These values are gathered from the members' own records, and the series may have further members that aren't given here. A pair of members is compared in the methods that have both. The methods disagree on it if two put it in opposite orders, each by more than any stated margin, and it's otherwise too close to tell if one is within that margin. Signs are counted likewise. A percentage is null where the mean size is within the margin. Agreement between methods doesn't show that they're right.", "quantities": [{"quantity": "the fault's energy, in mJ/m²", "methods_and_checks": ["r²SCAN relaxed a member in the DFT code, with plane waves and PAW, and any other functional is a single point on that structure, scaled to its own volume but for HSE06 and TASK. The energy of slip hasn't been checked against measurements."], "members": [{"member": "x = 0", "r2SCAN": 72.0, "PBEsol": 90.1, "RPBE": 62.4}, {"member": "x = 0.083", "note": "Its 3 quasirandom cells span 0.2 mJ/m².", "r2SCAN": 92.1, "PBEsol": 108.0, "RPBE": 80.5}, {"member": "x = 0.25", "note": "Its 3 quasirandom cells span 2.8 mJ/m².", "r2SCAN": 121.0, "PBEsol": 138.0, "RPBE": 108.0}], "agreement": {"margin": 3.0, "all methods": {"on_each_member's_sign": {"agree": 3, "disagree": 0}, "on_each_pair's_order": {"agree": 3, "disagree": 0}}, "PBEsol against r2SCAN": {"on_each_member's_sign": {"agree": 3, "disagree": 0}, "on_each_pair's_order": {"agree": 3, "disagree": 0}, "mean_difference": 17.0, "mean_absolute_difference_as_percent_of_the_mean_size": 17.9, "mean_absolute_difference_in_changes_between_members_as_percent_of_their_mean_size": 4.5}, "RPBE against r2SCAN": {"on_each_member's_sign": {"agree": 3, "disagree": 0}, "on_each_pair's_order": {"agree": 3, "disagree": 0}, "mean_difference": -11.4, "mean_absolute_difference_as_percent_of_the_mean_size": 12.0, "mean_absolute_difference_in_changes_between_members_as_percent_of_their_mean_size": 6.9}}}]}